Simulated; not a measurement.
{"property": "nucleation of a metal on a surface: a small cluster, flat against heaped", "metal": "Bi", "atoms": 5, "substrate": "bare GaAs(110)", "series": ["Bi clusters on bare GaAs(110), by the number of atoms", "Clusters of 5 atoms on bare GaAs(110), by the metal", "Clusters of 5 Bi atoms, by the substrate"], "slab": "The slab was cut from the bulk crystal, with 5 atomic layers and a bare, relaxed back. The lowest 2 are held. Its cell has 60 atoms.", "method": "Plane-wave PAW DFT in our DFT code, with a dipole correction, a 2×2 k-mesh shifted off Γ and 0.03 eV of Gaussian smearing, from which the energies are extrapolated to none. r²SCAN+rVV10 (cutoff 450 eV) chose the structures. PBEsol (420 eV) and rev-vdW-DF2 (420 eV) relaxed those again wherever they give a value, with no wider search. All are on r²SCAN+rVV10's lattice. In our DFT code each final energy had a search for lower electronic states with collinear spins, which doesn't try every magnetic order. There is no spin–orbit, zero-point or thermal term, and no vibrations were calculated. The free atom is in each method's lowest state, which needn't be the real atom's.", "search": "The learned potentials PET-MAD-S v1.6.0 and PET-OMat-S v1.0.0 (with D3) and a third one relaxed 490 random, grown and altered starts, and any that split or came within 4.3 Å of its periodic image was dropped. r²SCAN+rVV10 at 450 eV on a 1×1 k-mesh shifted off Γ began to relax 24 of their low structures, and went on with 5, of which 3 had the full settings. A potential also chose some of the relaxations' steps, but every structure here ends on DFT's own forces (at most 0.06 eV/Å, or 0.08 in the other relaxed methods).", "definitions": "A cluster is heaped if an atom sits on top of others, or stands over 1.2 Å above one and clearly further from the slab, so an upright one counts. Any other is called flat, and can be tilted, puckered or even three-dimensional. Either may be a saddle. One under which a bond of the slab has parted counts apart, as reacted. Reactions, alloying and defects weren't searched for. But for their difference, the energies are of the lower of flat and heaped, and a positive binding is a gain.", "known_errors": "This method missed our own marks against measurements. In r²SCAN+rVV10, dimers' binding on metals had a median error of 47% (0.09 eV; always guessing the measured median gives 34%), too strong in 6 of 14, with the right sign in 10 of 11 changes over 0.1 eV. Lone atoms' binding, nearly all on metals, had a median error of 26% (0.53 eV; always guessing the measured median gives 15%), too strong in 21 of 26, with the right sign in 48 of 62 changes over 0.1 eV. Whether the flat cluster of six is the lower gave the observed wetting in 50 of 59 pairs, and wrongly said 'wets' in 9 and 'does not wet' in 0, while guessing that metals alone are wetted gets 50. No nitride, silica or passivated face was among these. A search of twice the effort from another seed, on 25 random pairs of this sort, ended over 0.1 eV lower for 8 of 129 structures and as much higher for 1 (by at most 1.2 eV, or 11% of that one's binding against free atoms). It found 6 forms that the first hadn't, and missed 3. With a denser mesh (and a metal one layer thicker) or a wider sheet, the binding per atom of 12 clusters of four against free atoms moved by at most 0.09 eV (2%). Heaped less flat moved by at most 0.11 eV (10% of its mean size), but for one case whose new search missed the lowest heap, by 2.0 eV.", "note": "Its flat form's atoms differ in height by 1.0 Å, so that form isn't a level layer.", "energies_eV": {"heaped less flat, for the whole cluster (positive if flat is lower)": {"r²SCAN+rVV10": -0.07, "PBEsol": -0.16, "rev-vdW-DF2": -0.17}, "binding per atom, against lone adatoms": {"r²SCAN+rVV10": 0.72, "PBEsol": 0.69, "rev-vdW-DF2": 0.67}, "binding of the last atom, against a lone adatom": {"r²SCAN+rVV10": 0.41, "PBEsol": 0.37, "rev-vdW-DF2": 0.35}, "binding per atom, against free atoms": {"r²SCAN+rVV10": 2.5, "PBEsol": 2.82, "rev-vdW-DF2": 2.72}, "binding against two clusters, of 3 and 2 atoms": {"r²SCAN+rVV10": 1.43, "PBEsol": 1.4, "rev-vdW-DF2": 1.43}}, "agreement_on_the_sign": {"heaped less flat, for the whole cluster (positive if flat is lower)": "all 3 methods agree", "binding per atom, against lone adatoms": "all 3 methods agree"}, "structures_in_r²SCAN+rVV10": {"surface_cell_ang": [[11.98, 0.0], [0.0, 11.3]], "flat": {"shape": "three-dimensional", "raised_atoms": 0, "distances_between_neighbours_ang": [2.98, 3.04, 3.05, 3.09], "each_atom's_nearest_in_the_slab_ang": ["Ga 2.71", "Ga 2.77", "As 2.72", "As 2.72", "As 2.84, Ga 2.84"], "heights_over_the_clean_slab's_highest_atom_but_H_ang": [2.37, 2.28, 1.42, 2.16, 1.64], "largest_move_of_a_slab_atom_but_H_ang": 0.7, "bader_charge_e": 0.44, "atoms'_Hirshfeld_moments_muB": [0.0, 0.0, 0.6, 0.0, 0.0], "moment_of_the_cell_muB": 1.0, "highest_filled_and_lowest_empty_level_on_the_mesh_from_the_vacuum_eV": [-4.91, -4.16], "binding_within_the_cluster_lifted_off_and_frozen_eV": 6.42, "binding_of_that_frozen_cluster_to_the_slab_eV": 5.98, "distance_to_its_periodic_image_ang": 5.9, "atoms_from_its_middle_ang": ["Bi -0.05 -2.08 0.40", "Bi -0.61 2.93 0.31", "Bi -3.30 2.00 -0.55", "Bi 1.40 0.64 0.19", "Bi 2.56 -3.48 -0.34"], "nearest_slab_atoms_ang": ["Ga -0.51 -1.40 -2.18", "As 1.49 -0.03 -2.44", "As -2.59 0.02 -2.28", "Ga -0.57 4.35 -2.08", "As 1.56 -5.45 -2.12", "Ga 3.42 -1.55 -2.24", "Ga -4.39 4.54 -2.50"]}, "heaped": {"shape": "three-dimensional", "raised_atoms": 1, "distances_between_neighbours_ang": [2.98, 3.02, 3.04, 3.04, 3.24], "each_atom's_nearest_in_the_slab_ang": ["As 2.80, Ga 2.84", "As 2.68", "Ga 2.79, As 3.01", "Ga 2.74", "As 4.07"], "heights_over_the_clean_slab's_highest_atom_but_H_ang": [1.61, 1.81, 1.7, 2.09, 3.51], "largest_move_of_a_slab_atom_but_H_ang": 0.79, "bader_charge_e": 0.4, "atoms'_Hirshfeld_moments_muB": [0.0, 0.0, 0.1, 0.1, 0.5], "moment_of_the_cell_muB": 1.0, "highest_filled_and_lowest_empty_level_on_the_mesh_from_the_vacuum_eV": [-4.78, -4.11], "binding_within_the_cluster_lifted_off_and_frozen_eV": 7.12, "binding_of_that_frozen_cluster_to_the_slab_eV": 5.36, "distance_to_its_periodic_image_ang": 6.0, "atoms_from_its_middle_ang": ["Bi 2.52 2.84 -0.54", "Bi -0.46 2.23 -0.34", "Bi 0.64 -2.73 -0.45", "Bi -2.30 -2.07 -0.05", "Bi -0.40 -0.26 1.37"], "nearest_slab_atoms_ang": ["As -0.61 0.74 -2.56", "Ga -2.68 -0.58 -2.32", "Ga 1.26 -0.82 -2.37", "As 3.20 0.80 -2.33", "Ga 1.83 4.88 -2.38", "As -0.27 -4.92 -2.30"]}}, "lone_adatom": {"binding_against_the_free_atom_eV": {"r²SCAN+rVV10": 1.77, "PBEsol": 2.13, "rev-vdW-DF2": 2.05}, "in_r²SCAN+rVV10": {"each_atom's_nearest_in_the_slab_ang": ["As 2.85, Ga 2.95, Ga 2.95"], "heights_over_the_clean_slab's_highest_atom_but_H_ang": [1.12], "largest_move_of_a_slab_atom_but_H_ang": 0.38, "bader_charge_e": 0.15, "atoms'_Hirshfeld_moments_muB": [0.6], "moment_of_the_cell_muB": 1.0, "highest_filled_and_lowest_empty_level_on_the_mesh_from_the_vacuum_eV": [-5.02, -4.22]}}, "free_atom's_unpaired_electrons": {"r²SCAN+rVV10": 3.0, "PBEsol": 3.0, "rev-vdW-DF2": 3.0, "HSE06+D3(BJ)": 3.0, "r²SCAN+rVV10 in VASP": 3.0}, "clean_slab_in_r²SCAN+rVV10": {"band_edges_from_the_vacuum_on_a_2x2_mesh_through_Gamma_eV": [-5.17, -4.16]}, "other_runs": "Those of the lone adatom, the clean slab and the other references are in this pair's record of two atoms, and each smaller cluster's in its own.", "run_times": ["relaxations with a learned potential, and not DFT, 5 runs (65 atoms): 1 to 12 s each on one shared H100.", "search for a cluster's structures on the learned potential PET-MAD-S v1.6.0 (65 atoms): 248 s on 8 vCPUs (AMD EPYC).", "search for a cluster's structures on the learned potential PET-OMat-S v1.0.0 (65 atoms): 288 s on 8 vCPUs (AMD EPYC).", "r²SCAN+rVV10 points of a first look at a cluster, in our DFT code, 12 runs (65 atoms): 116 to 323 s each on 8 vCPUs (AMD EPYC, AMD EPYC 9755, Intel Xeon).", "r²SCAN+rVV10 points of a first look at a cluster (first steps chosen on PET-MAD-S v1.6.0, corrected to them), in our DFT code, 8 runs (65 atoms): 117 to 254 s each on 8 vCPUs (AMD EPYC, AMD EPYC 9755, Intel Xeon).", "r²SCAN+rVV10 points of a first look at a cluster (first steps chosen on PET-OMat-S v1.0.0, corrected to them), in our DFT code, 4 runs (65 atoms): 146 to 354 s each on 8 vCPUs (AMD EPYC, AMD EPYC 9755, Intel Xeon).", "r²SCAN+rVV10 points that relax a cluster (first steps chosen on PET-OMat-S v1.0.0, corrected to them), in our DFT code, 2 runs (65 atoms): 222 to 229 s each on 8 vCPUs (AMD EPYC 9755, Intel Xeon).", "r²SCAN+rVV10 points that relax a cluster, in our DFT code, 2 runs (65 atoms): 83 to 185 s each on 8 vCPUs (AMD EPYC, Intel Xeon).", "r²SCAN+rVV10 points that relax a cluster (first steps chosen on PET-MAD-S v1.6.0, corrected to them), in our DFT code (65 atoms): 227 s on 8 vCPUs (AMD EPYC).", "r²SCAN+rVV10 points that relax a cluster, with the search for lower states (first steps chosen on PET-OMat-S v1.0.0, corrected to them), in our DFT code, 2 runs (65 atoms): 424 to 434 s each on 16 vCPUs (AMD EPYC).", "r²SCAN+rVV10 points that relax a cluster, with the search for lower states, in our DFT code (65 atoms): 419 s on 16 vCPUs (Intel Xeon).", "PBEsol points that relax a cluster, with the search for lower states (first steps chosen on PET-OMat-S v1.0.0, corrected to them), in our DFT code, 2 runs (65 atoms): 177 to 214 s each on 16 vCPUs (AMD EPYC).", "rev-vdW-DF2 points that relax a cluster, with the search for lower states (first steps chosen on PET-OMat-S v1.0.0, corrected to them), in our DFT code, 2 runs (65 atoms): 229 to 260 s each on 16 vCPUs (AMD EPYC).", "r²SCAN+rVV10 single points of a cluster lifted off its slab, with the search for lower states, in our DFT code, 2 runs (5 atoms): 121 to 360 s each on 8 vCPUs (Intel Xeon)."]}